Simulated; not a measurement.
{"subject": "Segregation of W to the Σ5 (001) twist boundary of Rh (fcc)", "series": ["Guests at the Σ5 (001) twist boundary of Rh (fcc), in which the guest changes", "W at the grain boundaries of Rh (fcc), in which the boundary changes", "W at the Σ5 (001) twist boundary of fcc metals, in which the host changes"], "method": "Plane-wave PAW r²SCAN, at a cutoff of 450 eV, with no spin–orbit coupling, zero-point energy or entropy. The periodic cell has 150 sites and one guest for every 0.72 nm² of the boundary, 8.5 Å from its images. Its size is fixed, and its second boundary, whose atoms are held, is 13.6 Å away. The learned potential PET-MAD proposed forms at the boundary from 35 starts. r²SCAN relaxed 10 of those forms, mostly the likeliest to be lowest. The perfect crystal, in a cell of 108 sites, was searched likewise. The starts had the guest both on sites and in holes, and an atom that it replaces goes to the perfect crystal. The boundary has more symmetry than the whole cell, so some of the forms that were relaxed may be near copies. Only the lowest of any that match is listed. A guest beside a vacancy wasn't tried, and a large one may lie lower there. Relaxations ran to 0.015 eV/Å, looser than the program's default, on 5 k-points with a Gaussian smearing of 0.25 eV. Each energy is a single point on 27 k-points, at a smearing of 0.15 eV, with a search for lower electronic states, extrapolated to no smearing. In those the program solves a few k-points and interpolates to the rest, which isn't its default, and the search's trials take a coarser mesh. The other cells' meshes are about as dense. The other methods are such single points on r²SCAN's lowest structures, scaled to their own volume of Rh: PBEsol (360 eV, lengths × 0.9943) and RPBE (360 eV, lengths × 1.0142). Neighbours are an element's atoms up to 1.25 times as far as its nearest. A segregation energy is a form's energy less that of the guest's lowest form in the perfect crystal, so a negative one means that the boundary binds it. Whether the guest would dissolve or precipitate isn't tested.", "known_errors": "In our tests on 14 cases in metals, twice the area moved the lowest segregation energy by 0.04 eV on average (6% of the mean size, and at most 0.20 eV), and the change in the work of separation by 0.05 eV on average (5% of the mean size, and at most 0.39 eV). Harder searches on other potentials found a form over 0.05 eV lower, in the bulk or at the boundary, in none of 40 random cases, and on the faces in 1 of 40.", "lab_check": "This sort missed its lab check, of segregation energies in metals. Differences between guests' enthalpies in one metal were off by 0.43 eV, or 139% of their measured size. The median of three of our higher-energy boundaries stood for a polycrystal. Ours is the lowest site's energy at 0 K, while a measurement is made hot, and averages over many sites.", "clean_boundary": {"method": "r²SCAN", "crystal": "fcc", "sigma": 5, "disorientation_deg": 36.87, "energy_J_m2": 1.203, "excess_volume_A": 0.25, "work_of_separation_J_m2": 4.09, "roomiest_hole_radius_A": 2.0, "roomiest_hole_radius_in_the_bulk_A": 1.9, "repeat_in_coincidence_cells": 1, "found_by": "A search of 1,241 trials on interatomic potentials, ranked by the learned PET-MAD, varied the grains' slide, the boundary's number of atoms and its repeat, at the crystal's composition. r²SCAN relaxed the lowest candidates, and this is the lowest of those that ended soundly, or the simplest that ties with it. Another form lies within 3% of its energy."}, "in_the_perfect_crystal": [{"form": "in place of Rh", "r²SCAN": {"site_without_the_guest": {"neighbours": "12 Rh at a mean 2.69 Å", "Voronoi_volume_A3": 13.7}, "guest_to_neighbours_A": {"Rh": [2.67, 2.67, 2.67, 2.67, 2.67, 2.67, 2.67, 2.67, 2.67, 2.67, 2.67, 2.67]}, "guest_Voronoi_volume_A3": 13.5, "largest_move_of_the_host_A": 0.03, "guest_Bader_charge_e": 1.19}}], "at_the_boundary": [{"form": "in place of Rh, 3.0 Å from the plane", "r²SCAN": {"site_without_the_guest": {"neighbours": "12 Rh at a mean 2.69 Å", "Voronoi_volume_A3": 13.7}, "guest_to_neighbours_A": {"Rh": [2.61, 2.61, 2.62, 2.63, 2.66, 2.67, 2.7, 2.71, 2.71, 2.72, 2.73, 2.74]}, "guest_Voronoi_volume_A3": 13.5, "largest_move_of_the_host_A": 0.05, "guest_Bader_charge_e": 1.19, "segregation_energy_eV": -0.17}}, {"form": "in place of Rh, 3.0 Å from the plane (the tightest site)", "r²SCAN": {"site_without_the_guest": {"neighbours": "12 Rh at a mean 2.67 Å", "Voronoi_volume_A3": 13.5}, "guest_to_neighbours_A": {"Rh": [2.62, 2.63, 2.63, 2.63, 2.67, 2.67, 2.68, 2.68, 2.69, 2.69, 2.69, 2.69]}, "guest_Voronoi_volume_A3": 13.4, "largest_move_of_the_host_A": 0.04, "guest_Bader_charge_e": 1.18, "segregation_energy_eV": 0.07}}, {"form": "in place of Rh, 0.9 Å from the plane (the roomiest site)", "r²SCAN": {"site_without_the_guest": {"neighbours": "12 Rh at a mean 2.77 Å", "Voronoi_volume_A3": 15.3}, "guest_to_neighbours_A": {"Rh": [2.69, 2.69, 2.7, 2.7, 2.73, 2.73, 2.73, 2.73, 2.81, 2.81, 2.82, 2.82]}, "guest_Voronoi_volume_A3": 15.0, "largest_move_of_the_host_A": 0.03, "guest_Bader_charge_e": 1.12, "segregation_energy_eV": 0.38}}], "lowest_form": {"segregation_energy_eV": {"r²SCAN": -0.17, "PBEsol": -0.18, "RPBE": -0.16}, "agreement": "The methods agree on the sign. In r²SCAN, PBEsol and RPBE the boundary binds the guest. They span 0.02 eV, or 11% of the largest."}, "cohesion": {"method": "The cell is parted at the weakest cut that was found for the clean boundary (others may be as weak) by 13 Å of vacuum, with a dipole correction, and relaxed. The change in the work of separation is the guest's energy on the faces less that in its lowest form at the boundary (Rice and Wang's measure), so a positive one strengthens it and a negative one embrittles it. This is ideal brittle parting, with no plasticity, and it matters only as far as the guest gathers there. r²SCAN relaxed 1 of the potential's forms on the faces.", "lab_check": "This sort passed its lab check, of the sign of a guest's effect on cohesion in metals. Most of those measurements are loose, and the size of the change is unchecked.", "with_the_guest_in_its_lowest_form_on_or_just_under_either_face": {"form": "in place of Rh, 1.7 Å beneath the outermost plane of a face", "r²SCAN": {"site_without_the_guest": {"neighbours": "12 Rh at a mean 2.67 Å", "Voronoi_volume_A3": 13.4}, "guest_to_neighbours_A": {"Rh": [2.57, 2.57, 2.57, 2.58, 2.67, 2.67, 2.67, 2.67, 2.74, 2.74, 2.74, 2.74]}, "guest_Voronoi_volume_A3": 13.3, "largest_move_of_the_host_A": 0.04, "guest_Bader_charge_e": 1.26, "change_in_work_function_eV": -0.08, "segregation_energy_eV": -0.41}, "change_in_work_of_separation_eV_per_guest": {"r²SCAN": -0.24, "PBEsol": -0.21, "RPBE": -0.22}, "at_this_coverage": {"r²SCAN": {"J_m2": -0.05, "percent_of_the_clean_work": -1.3}}, "agreement": "The methods agree on the sign. In r²SCAN, PBEsol and RPBE it lowers the work of separation of the boundary. They span 0.03 eV, or 12% of the largest."}, "with_the_guest_left_where_that_cut_finds_it": "the same form"}, "structure": {"about": "The lowest form at the boundary, relaxed in r²SCAN, in Å, from the guest outwards. The boundary is normal to z.", "cell": [[6.009, 6.009, 0.0], [-6.009, 6.009, 0.0], [-1.795, 2.99, 29.013]], "atoms": "W 0.00 0.00 0.00; Rh -0.62 -1.83 1.75; Rh -1.83 0.56 1.77; Rh 1.83 -0.65 1.75; Rh -1.17 2.36 -0.06; Rh 2.38 1.18 -0.06; Rh -2.37 -1.22 -0.11; Rh 1.21 -2.42 -0.07; Rh -1.77 0.58 -1.96; Rh 0.61 1.77 -1.96; Rh 0.61 1.78 1.97; Rh -0.57 -1.81 -1.96; Rh 1.80 -0.61 -1.97; Rh 1.20 3.56 -0.07; Rh -3.60 1.17 -0.06; Rh 3.61 -1.20 -0.10; Rh -1.16 -3.62 -0.07; Rh 0.01 -0.02 -3.88; Rh 1.23 -0.01 4.06; Rh -1.13 1.20 4.06; Rh -2.97 3.01 1.75; Rh -4.19 -0.66 1.75; Rh 4.20 0.58 1.76; Rh 3.03 3.00 1.75; Rh -0.62 4.22 1.76; Rh -2.36 -1.23 3.81; Rh -0.59 4.18 -1.98; Rh -4.20 -0.62 -1.98; Rh -2.99 -3.03 -1.98; Rh 4.22 0.59 -1.98; Rh -1.18 2.38 -3.87; Rh 0.62 -4.22 -1.98; Rh -2.38 -1.22 -3.88; Rh 2.41 1.17 -3.88; Rh 3.02 -3.03 -1.98; Rh 0.63 -4.23 2.00; Rh 1.22 -2.42 -3.87; Rh 0.09 -2.44 4.05; Rh 2.44 2.35 4.05; Rh 0.07 3.57 4.05; Rh -3.61 1.19 -3.89; Rh 1.23 3.61 -3.89; Rh 3.67 -1.23 3.83; Rh -1.19 -3.64 -3.89; Rh 3.65 -1.23 -3.89; Rh -3.57 2.35 4.05; Rh -0.56 -0.63 5.87; Rh -6.00 -0.01 -0.06; Rh -1.79 0.58 -5.78; Rh 0.63 1.79 -5.77; Rh -0.58 -1.83 -5.77; Rh 1.83 -0.62 -5.78; Rh 0.65 1.78 5.91; Rh -4.78 -0.01 4.05; Rh 1.87 -1.82 5.87; Rh 4.87 1.20 4.05; Rh -2.95 0.56 5.87; Rh 3.06 0.56 5.87; Rh -1.76 2.99 5.87; Rh -1.75 -3.02 5.86; Rh -0.58 4.18 -5.78; Rh -4.18 -0.62 -5.78; Rh 0.01 -6.03 -3.88; Rh -2.98 -3.03 -5.78; Rh 0.63 -4.22 -5.78; Rh 4.22 0.58 -5.78; Rh 3.03 -3.03 -5.78; Rh 0.65 -4.23 5.91; Rh 1.86 4.18 5.87; Rh 0.03 -0.02 -7.65; Rh 1.25 -0.03 7.78; Rh -1.16 1.17 7.78; Rh -0.56 5.38 5.87; Rh -1.19 2.39 -7.69; Rh -2.38 -1.24 -7.69; Rh 0.04 -2.42 7.78; Rh 2.43 1.20 -7.69; Rh 1.24 -2.43 -7.69; Rh -2.36 -1.23 7.78; Rh 2.46 2.38 7.78; Rh 1.24 3.58 -7.69; Rh 0.04 3.58 7.79; Rh -1.19 -3.62 -7.69; Rh 3.63 -1.23 -7.69; Rh -3.55 2.38 7.78; Rh -4.76 -0.04 7.78; Rh 4.85 1.17 7.78; Rh 2.43 -4.82 -7.69; Rh -2.36 4.78 7.79; Rh -1.76 0.56 -9.51; Rh 0.61 1.77 -9.51; Rh -0.55 -1.81 -9.51; Rh 1.82 -0.60 -9.51; Rh -0.56 -0.62 9.68; Rh 0.03 -6.03 -7.66; Rh 0.64 1.78 9.68; Rh 1.85 -1.84 9.68; Rh -2.97 0.57 9.68; Rh 3.04 0.57 9.68; Rh -1.75 2.98 9.68; Rh -1.75 -3.03 9.68; Rh -4.19 -0.60 -9.51; Rh 4.25 0.56 -9.51; Rh 0.61 -4.24 -9.51; Rh -2.98 -3.03 -9.76; Rh 3.03 -3.03 -9.76; Rh 1.85 4.17 9.68; Rh -0.56 5.39 9.68; Rh 5.46 -1.81 -9.51; Rh -5.36 1.78 9.68; Rh 0.03 -0.01 -11.55; Rh 1.24 -0.03 11.58; Rh -1.15 1.17 11.58; Rh 0.04 -2.43 11.58; Rh -2.37 -1.23 11.58; Rh 2.45 2.37 11.58; Rh -2.40 1.20 -11.80; Rh 1.24 2.41 -11.80; Rh -1.19 -2.44 -11.80; Rh 2.45 -1.23 -11.81; Rh 0.04 3.58 11.58; Rh -3.56 2.37 11.58; Rh -3.56 -1.23 -11.81; Rh 3.61 1.20 -11.80; Rh 1.24 -3.60 -11.80; Rh -4.77 -0.03 11.58; Rh 4.85 1.17 11.58; Rh -2.37 4.78 11.58; Rh 4.82 -2.44 -11.80; Rh 0.03 -6.02 -11.55; Rh -0.57 -0.63 13.48; Rh 0.64 1.78 13.48; Rh 1.84 -1.84 13.48; Rh -0.57 1.78 -13.62; Rh -1.76 -0.61 -13.62; Rh 0.63 -1.80 -13.62; Rh 1.82 0.58 -13.62; Rh -2.96 0.57 13.48; Rh 3.05 0.57 13.48; Rh -1.76 2.98 13.48; Rh -1.77 -3.03 13.48; Rh 1.84 4.17 13.48; Rh 0.63 4.21 -13.62; Rh -0.57 -4.23 -13.62; Rh 4.25 -0.61 -13.62; Rh -2.98 -3.02 -13.66; Rh 3.03 -3.02 -13.66; Rh -0.57 5.38 13.48; Rh -5.37 1.78 13.48; Rh 1.82 -5.43 -13.62"}, "run_times": ["relaxations with the learned potential PET-MAD, which propose the guest's sites, 3 runs (108 to 150 atoms): 97 to 154 s each on 16 vCPUs (AMD EPYC, Intel Xeon).", "r²SCAN relaxation, 16 runs (108 to 150 atoms): 100 to 1,569 s each on 8 vCPUs (AMD EPYC, Intel Xeon).", "r²SCAN single point, with a search for lower electronic states, in the DFT code, 3 runs (108 to 150 atoms): 33 to 117 s each on one H200.", "PBEsol stresses of the perfect crystal, for its lattice, in the DFT code (1 atoms): 6 s on 16 vCPUs (AMD EPYC).", "PBEsol single point, with a search for lower electronic states, in the DFT code, 2 runs (108 atoms): 133 to 144 s each on 8 vCPUs (AMD EPYC).", "RPBE stresses of the perfect crystal, for its lattice, in the DFT code (1 atoms): 5 s on 16 vCPUs (AMD EPYC).", "RPBE single point, with a search for lower electronic states, in the DFT code, 2 runs (108 atoms): 238 to 247 s each on 8 vCPUs (AMD EPYC).", "r²SCAN single point, with a search for lower electronic states, in the DFT code, 9 runs (150 atoms): 1,144 to 2,001 s each on 16 vCPUs (AMD EPYC, Intel Xeon).", "PBEsol single point, with a search for lower electronic states, in the DFT code (150 atoms): 1,909 s on 16 vCPUs (Intel Xeon).", "PBEsol single point, with a search for lower electronic states, in the DFT code, 2 runs (150 atoms): 31 to 41 s each on one H200.", "RPBE single point, with a search for lower electronic states, in the DFT code (150 atoms): 940 s on 16 vCPUs (Intel Xeon).", "RPBE single point, with a search for lower electronic states, in the DFT code, 2 runs (150 atoms): 27 to 40 s each on one H200.", "r²SCAN relaxation (150 atoms): 25 s on one H200.", "r²SCAN relaxation, 2 runs (150 atoms): 502 to 644 s each on 16 vCPUs (AMD EPYC).", "r²SCAN single point, with a search for lower electronic states, in the DFT code (150 atoms): 154 s on one H100.", "PBEsol single point, with a search for lower electronic states, in the DFT code (150 atoms): 38 s on one H100.", "RPBE single point, with a search for lower electronic states, in the DFT code (150 atoms): 38 s on one H100."]}